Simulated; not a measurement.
{"property": "nucleation of a metal on a surface: a small cluster, flat against heaped", "metal": "Ti", "atoms": 2, "substrate": "Al(111)", "series": ["Ti clusters on Al(111), by the number of atoms", "Clusters of 2 atoms on Al(111), by the metal", "Clusters of 2 Ti atoms, by the substrate"], "slab": "The slab was cut from the bulk crystal, and its lowest 32 atoms are held. Its cell has 64 atoms.", "method": "Plane-wave PAW DFT, with a dipole correction, a 3×3 k-mesh and 0.15 eV of Gaussian smearing, from which the energies are extrapolated to none. r²SCAN+rVV10 (cutoff 450 eV) chose the structures. RPBE (420 eV) and PBEsol (420 eV) relaxed those again wherever they give a value, with no wider search. Each of these has its own lattice constant. In the DFT code each final energy had a search for lower electronic states with collinear spins, which doesn't try every magnetic order. There is no spin–orbit, zero-point or thermal term, and no vibrations were calculated. The free atom is in each method's lowest state, which needn't be the real atom's.", "search": "The learned potentials PET-MAD-S v1.6.0 and PET-OMat-S v1.0.0 (with D3) relaxed 200 random, grown and altered starts, and any that split or came within 4.3 Å of its periodic image was dropped. r²SCAN+rVV10 at 450 eV on a 2×2 k-mesh shifted off Γ began to relax 3 of their low structures, and went on with 2, of which 2 had the full settings. A potential also chose some of the relaxations' steps, but every structure here ends on DFT's own forces (at most 0.06 eV/Å, or 0.08 in the other relaxed methods).", "definitions": "A cluster is heaped if an atom sits on top of others, or stands over 1.2 Å above one and clearly further from the slab, so an upright one counts. Any other is called flat, and can be tilted, puckered or even three-dimensional. Either may be a saddle. One under which a bond of the slab has parted counts apart, as reacted. Reactions, alloying and defects weren't searched for. But for their difference, the energies are of the lower of flat and heaped, and a positive binding is a gain.", "known_errors": "This method missed our own marks against measurements. In r²SCAN+rVV10, dimers' binding on metals had a median error of 47% (0.09 eV; always guessing the measured median gives 34%), too strong in 6 of 14, with the right sign in 10 of 11 changes over 0.1 eV. Lone atoms' binding, nearly all on metals, had a median error of 26% (0.53 eV; always guessing the measured median gives 15%), too strong in 21 of 26, with the right sign in 48 of 62 changes over 0.1 eV. Whether the flat cluster of six is the lower gave the observed wetting in 50 of 59 pairs, and wrongly said 'wets' in 9 and 'does not wet' in 0, while guessing that metals alone are wetted gets 50. No nitride, silica or passivated face was among these. A search of twice the effort from another seed, on 25 random pairs of this sort, ended over 0.1 eV lower for 8 of 129 structures and as much higher for 1 (by at most 1.2 eV, or 11% of that one's binding against free atoms). It found 6 forms that the first hadn't, and missed 3. With a denser mesh (and a metal one layer thicker) or a wider sheet, the binding per atom of 12 clusters of four against free atoms moved by at most 0.09 eV (2%). Heaped less flat moved by at most 0.11 eV (10% of its mean size), but for one case whose new search missed the lowest heap, by 2.0 eV.", "energies_eV": {"binding per atom, against lone adatoms": {"r²SCAN+rVV10": 0.45, "PBEsol": 0.7}, "binding of the last atom, against a lone adatom": {"r²SCAN+rVV10": 0.89, "PBEsol": 1.39}, "energy per atom over the bulk metal": {"r²SCAN+rVV10": 1.48, "PBEsol": 1.42}, "binding per atom, against free atoms": {"r²SCAN+rVV10": 3.4, "PBEsol": 4.41}}, "agreement_on_the_sign": {"binding per atom, against lone adatoms": "all 2 methods agree"}, "changes_of_form": ["In RPBE the flat cluster reacted with the surface."], "forms_not_found": {"heaped": "The potentials' search gave no heaped structure, so DFT tried none."}, "structures_in_r²SCAN+rVV10": {"surface_cell_ang": [[11.28, 0.0], [5.64, 9.77]], "flat": {"shape": "a line", "raised_atoms": 0, "distances_between_neighbours_ang": [2.35], "each_atom's_nearest_in_the_slab_ang": ["Al 2.59, Al 2.73, Al 2.74, Al 2.95, Al 2.96", "Al 2.56, Al 2.71, Al 2.72, Al 2.93"], "heights_over_the_clean_slab's_highest_atom_but_H_ang": [1.89, 1.86], "largest_move_of_a_slab_atom_but_H_ang": 0.89, "atoms'_Hirshfeld_moments_muB": [1.0, 1.0], "moment_of_the_cell_muB": 2.0, "work_function_eV": 3.65, "binding_within_the_cluster_lifted_off_and_frozen_eV": 1.42, "binding_of_that_frozen_cluster_to_the_slab_eV": 5.37, "distance_to_its_periodic_image_ang": 9.3, "atoms_from_its_middle_ang": ["Ti -1.01 0.59 0.02", "Ti 1.01 -0.59 -0.02"], "nearest_slab_atoms_ang": ["Al -0.01 -0.02 -2.29", "Al 2.89 -0.03 -1.89", "Al 1.44 -2.52 -1.89", "Al -1.44 2.46 -1.92", "Al -2.87 -0.01 -1.91", "Al -1.24 -2.14 -1.07", "Al 1.24 2.14 -1.12"]}}, "lone_adatom": {"binding_against_the_free_atom_eV": {"r²SCAN+rVV10": 2.95, "RPBE": 2.97, "PBEsol": 3.71}, "in_r²SCAN+rVV10": {"each_atom's_nearest_in_the_slab_ang": ["Al 2.59, Al 2.59, Al 2.79"], "heights_over_the_clean_slab's_highest_atom_but_H_ang": [1.94], "largest_move_of_a_slab_atom_but_H_ang": 0.24, "atoms'_Hirshfeld_moments_muB": [2.0], "moment_of_the_cell_muB": 1.9, "work_function_eV": 3.5}}, "free_atom's_unpaired_electrons": {"r²SCAN+rVV10": 4.0, "RPBE": 3.7, "PBEsol": 4.0}, "bulk_metal_cohesive_energy_eV": {"r²SCAN+rVV10": 4.87, "RPBE": 4.81, "PBEsol": 5.82}, "clean_slab_in_r²SCAN+rVV10": {"work_function_eV": 4.14}, "run_times": ["search for a cluster's structures on the learned potential PET-MAD-S v1.6.0, 2 runs (65 to 66 atoms): 161 to 430 s each on 8 vCPUs (Intel Xeon).", "search for a cluster's structures on the learned potential PET-OMat-S v1.0.0, 2 runs (65 to 66 atoms): 83 to 286 s each on 8 vCPUs (AMD EPYC, Intel Xeon).", "r²SCAN+rVV10 points of a first look at a cluster (first steps chosen on PET-MAD-S v1.6.0, corrected to them), in the DFT code, 3 runs (65 to 66 atoms): 121 to 295 s each on 8 vCPUs (AMD EPYC 9755, Intel Xeon).", "r²SCAN+rVV10 points of a first look at a cluster (first steps chosen on PET-OMat-S v1.0.0, corrected to them), in the DFT code, 3 runs (65 to 66 atoms): 136 to 281 s each on 8 vCPUs (AMD EPYC 9755, Intel Xeon).", "r²SCAN+rVV10 points that relax a cluster, with the search for lower states (first steps chosen on PET-OMat-S v1.0.0, corrected to them), in the DFT code, 3 runs (65 to 66 atoms): 256 to 794 s each on 16 vCPUs (AMD EPYC, Intel Xeon, Intel Xeon 6975P-C).", "r²SCAN+rVV10 points that relax a cluster, with the search for lower states (first steps chosen on PET-MAD-S v1.6.0, corrected to them), in the DFT code (66 atoms): 271 s on 16 vCPUs (AMD EPYC).", "RPBE points that relax a cluster, with the search for lower states (first steps chosen on PET-MAD-S v1.6.0, corrected to them), in the DFT code (66 atoms): 264 s on 16 vCPUs (Intel Xeon 6975P-C).", "PBEsol points that relax a cluster, with the search for lower states (first steps chosen on PET-MAD-S v1.6.0, corrected to them), in the DFT code (66 atoms): 192 s on 16 vCPUs (Intel Xeon).", "r²SCAN+rVV10 single points of a cluster lifted off its slab, with the search for lower states, in the DFT code (2 atoms): 134 s on 8 vCPUs (AMD EPYC 9755).", "r²SCAN+rVV10 relaxation of a bulk metal in the DFT code, 2 runs (1 to 2 atoms): 7 to 12 s each on 8 vCPUs (AMD EPYC).", "r²SCAN+rVV10 relaxation of a clean slab (64 atoms): 83 s on 16 vCPUs (AMD EPYC).", "test of whether clusters break a slab's bonds, on the learned potential PET-MAD-S v1.6.0 (68 atoms): 190 s on 4 vCPUs (Intel Xeon).", "test of whether clusters break a slab's bonds, on the learned potential PET-OMat-S v1.0.0 (68 atoms): 81 s on 4 vCPUs (Intel Xeon).", "RPBE relaxation of a bulk metal in the DFT code, 2 runs (1 to 2 atoms): 6 to 9 s each on 8 vCPUs (AMD EPYC).", "RPBE relaxation of a clean slab, 2 runs (64 atoms): 8 to 51 s each on 16 vCPUs (AMD EPYC).", "RPBE points that relax a cluster, with the search for lower states (first steps chosen on PET-OMat-S v1.0.0, corrected to them), in the DFT code (65 atoms): 119 s on 16 vCPUs (AMD EPYC).", "PBEsol relaxation of a bulk metal in the DFT code, 2 runs (1 to 2 atoms): 5 to 9 s each on 8 vCPUs (AMD EPYC).", "PBEsol relaxation of a clean slab, 2 runs (64 atoms): 7 to 42 s each on 16 vCPUs (AMD EPYC).", "PBEsol points that relax a cluster, with the search for lower states (first steps chosen on PET-OMat-S v1.0.0, corrected to them), in the DFT code (65 atoms): 118 s on 16 vCPUs (Intel Xeon 6975P-C).", "r²SCAN+rVV10 single point of a clean slab, with the search for lower states, in the DFT code (64 atoms): 96 s on 16 vCPUs (AMD EPYC).", "r²SCAN+rVV10 states of a free atom in the DFT code (1 atoms): 146 s on 8 vCPUs (AMD EPYC).", "RPBE single point of a clean slab, with the search for lower states, in the DFT code (64 atoms): 65 s on 16 vCPUs (AMD EPYC).", "RPBE states of a free atom in the DFT code (1 atoms): 65 s on 8 vCPUs (AMD EPYC).", "PBEsol single point of a clean slab, with the search for lower states, in the DFT code (64 atoms): 65 s on 16 vCPUs (AMD EPYC).", "PBEsol states of a free atom in the DFT code (1 atoms): 24 s on 8 vCPUs (AMD EPYC)."]}